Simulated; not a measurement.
{"material": "P6₃/mmc Pr(0001) on P6₃/mmc MgMoN₂(0001)", "family": "metals on semiconductors and insulators", "design": {"substrate": "MgMoN2", "film": "Pr", "fit": 1}, "method": "One abrupt interface between two stoichiometric slabs in vacuum, at 0 K, with the film strained to the substrate. Indices are on the axes of each space group's standard setting. Each crystal was relaxed beforehand in r²SCAN+rVV10 in VASP. The learned potential PET-MAD ranked its faces and endings, and with D3 chose the arrangement, and but for magnetic metals and some other magnets set the film's thinning and inner displacements and each slab's far face, which DFT holds as they are. r²SCAN+rVV10 in our DFT code (PAW, 480 eV, dipole correction) relaxed up to 6 Å on each side of the interface, and the same atoms of each slab alone, for up to three pairs of endings. The values are those of the pair with the highest work of separation less the cost of its two cuts, which is the potential's less what the bare slabs gain in DFT. Band edges are those of the unstrained bulk crystals in HSE06, plus any spin–orbit shift from r²SCAN in VASP, lined up by the atoms' potentials in each slab's middle, and followed to the interface along any field there.", "check_against_measurements": {"summary": "The barriers were compared with published measurements on 249 pairs, whatever face was measured and with a pair's two barriers related by its measured gap, and were 0.45 eV off for electrons and 0.53 for holes (root mean square), with the largest misses on wide gaps. Their differences between two substrates under one metal beat predicting none, though for electrons only narrowly without the gaps of over 5 eV, but those between two metals on one substrate didn't: they were 0.44 eV off against 0.38, though 70% of those measured at 0.2 eV or more had the right sign. The works were compared with those of 62 pairs, mostly from liquid drops on ceramics or glass and then raised by 28% (the median by which the solid metals' calculated surface energies exceed their liquids' measured surface tensions), and were 0.76 J/m² too high on average, most of all on nitrides, SiC and diamond, and their differences were worse than predicting none (1.04 against 0.54 J/m²). The dipole is unchecked. Where two metals' barriers were calculated to differ by 0.65 eV or more, the measured difference was typically a third of that, so a ranking of metals is the calculation's, and may not hold in real contacts. The 25 electron barriers that were calculated at 0.6 eV or less, with 1.5 eV or more for holes, were 0.5 eV too low on average. About a fifth of the library was added after this comparison: most of its magnets, ordered alloys and semimetals, every crystal of over 24 atoms, and those with Pr, Nd or a noble gas. Eleven electron barriers with those metals, seven of them Cr's, were then 0.77 eV off, or 0.43 without Cr on BN, which was 2.2 eV too low. Three more were stopped unfinished.", "properties": {"electron barrier": {"bar": "missed, with an error in a change of substrate of 0.63 eV, against a bar of 0.40 and 1.31 for predicting no change", "least_change_taken_as_resolved": "0.65 eV"}, "hole barrier": {"bar": "missed, with an error in a change of substrate of 0.80 eV, against a bar of 0.40 and 1.71 for predicting no change", "least_change_taken_as_resolved": "0.8 eV"}}, "failed": {"a barrier's change between two metals on one substrate": "an error of 0.44 eV, against a bar of 0.40 and 0.38 for predicting no change", "work of separation": "an error in a change of 1.04 J/m², against a bar of 0.45 and 0.54 for predicting no change"}}, "known_limit": "Against measurements of liquid metals on crystals with a gap, this method's works of separation did worse than predicting no change. They are those of ideal, clean faces, and can be many times the measured ones, above all on diamond, SiC and nitrides.", "warnings": ["The 4f electrons of Pr are held in the core, as for a trivalent atom, by pslibrary's PAW files with an added f projector that was set by agreement with VASP.", "Nothing tests how far the two crystals would react in time, or whether this interface could be grown. Other faces, endings or oxygen contents can give very different values."], "caution": "Some of these results are doubtful; see the notes after them.", "substrate": {"formula": "MgMoN2", "space_group": "P6_3/mmc", "lattice_lengths_A": [2.906, 2.906, 10.504], "face": "(0001)", "cells_in_the_ending": 2, "outer_planes_before_relaxing": "Mg, N₂ at 1.3 Å, Mo₂ at 2.6 Å", "on_the_relaxed_bare_face": "each element's outermost atom lies at a depth of 0.0 Å for Mg, 1.2 Å for N and 2.4 Å for Mo", "hse06_gap_eV": 1.28, "r2scan_rvv10_gap_without_spin_orbit_coupling_eV": 0.87, "spin_orbit_coupling_included": true, "bare_ionisation_energy_eV": 3.17, "bare_electron_affinity_eV": 1.89}, "film": {"formula": "Pr", "space_group": "P6_3/mmc", "lattice_lengths_A": [3.727, 3.727, 11.948], "face": "(0001)", "cells_in_the_ending": 1, "outer_planes_before_relaxing": "Pr, Pr at 3.0 Å", "note": "The lattice lengths are the unstrained crystal's, and the bare levels the strained film's.", "bare_work_function_eV": 3.31}, "fit": "7 cells of Pr(0001) on 12 of MgMoN₂(0001), with [1-540] along [01-10], in 87.8 Å² and 268 atoms; the film is strained by +2.1% and +2.1% in the plane and −2.4% along its normal", "values": {"electron_barrier_eV": 1.19, "hole_barrier_eV": 0.09, "work_of_separation_J_per_m2": 2.51, "shortest_distance_across_A": 2.38, "interface_dipole_eV": 0.22}, "standard_errors": {}, "definitions": {"electron_barrier_eV": "The substrate's conduction edge less the Fermi level.", "hole_barrier_eV": "The Fermi level less the substrate's valence edge.", "work_of_separation_J_per_m2": "The energy to part the interface into two relaxed slabs, with the film still strained.", "shortest_distance_across_A": "The shortest distance between an atom of the substrate and one of the film.", "interface_dipole_eV": "How far joining raises the film's levels against the substrate's, from where a common vacuum level puts them."}, "search": ["the learned potential PET-MAD, with D3's dispersion, relaxed 32 placings, and has a work of separation of 2.62 J/m² for this one", "MgMoN₂(0001) is made neutral by a partly filled outer plane, and ends, before relaxing and in 2 cells of its face, in Mg, N₂ at 1.3 Å, Mo₂ at 2.6 Å", "Pr ends, before relaxing and in one cell of its face, in Pr, Pr at 3.0 Å", "the potential has no spin, and was given La in place of Pr"], "other_endings": [], "bonding": "shortest distance across 2.38 Å (Pr–N, the film's atom first); contacts within 1.17 times their covalent radii and 0.7 Å of both atoms' shortest: Pr–N 10.3 per nm² at 2.38–2.87 Å, Pr–Mg 12.5 per nm² at 3.01–3.88 Å", "structure": {"cell_A": [[8.719, 5.034, 0.0], [0.0, 10.068, 0.0], [0.0, 0.0, 50.4]], "symbols": "Mg N N Mo Mo N N Mg Mg N N Mo Mo N N Mg Mg N N Mo Mo N N Mg Mg N N Mo Mo N N Mg Mg N N Mo Mo N N Mg Mg N N Mo Mo N N Mg Mg N N Mo Mo N N Mg Mg N N Mo Mo N N Mg Mg N N Mo Mo N N Mg Mg N N Mo Mo N N Mg Mg N N Mo Mo N N Mg Mg N N Mo Mo N N Mg Mg N N Mo Mo N N Mg Mg N N Mo Mo N N Mg Mg N N Mo Mo N N Mg Mg N N Mo Mo N N Mg Mg N N Mo Mo N N Mg Mg N N Mo Mo N N Mg Mg N N Mo Mo N N Mg Mg N N Mo Mo N N Mg Mg N N Mo Mo N N Mg Mg N N Mo Mo N N Mg Mg N N Mo Mo N N Mg Mg N N Mo Mo N N Mg Mg N N Mo Mo N N Mg Mg N N Mo Mo N N Mg Mg N N Mo Mo N N Mg Mg N N Mo Mo N N Mg Mg N N Mo Mo N N Mg Mg N N Mo Mo N N Mg Pr Pr Pr Pr Pr Pr Pr Pr Pr Pr Pr Pr Pr Pr Pr Pr Pr Pr Pr Pr Pr Pr Pr Pr Pr Pr Pr Pr", "substrate_atoms": 240, "positions_from_the_learned_potential_A": [[0.0, 0.04, 6.91], [1.46, 4.21, 8.08], [0.0, 1.66, 8.15], [1.45, 0.85, 9.39], [0.0, 3.34, 9.32], [1.45, 4.18, 10.63], [0.0, 1.69, 10.67], [0.0, 10.06, 11.96], [1.45, 2.52, 11.96], [1.45, 0.84, 13.3], [0.0, 3.36, 13.3], [1.45, 4.19, 14.6], [0.0, 1.68, 14.6], [1.45, 0.84, 15.89], [0.0, 3.36, 15.89], [0.0, 0.0, 17.22], [1.45, 2.52, 17.22], [1.45, 4.19, 18.56], [0.0, 1.68, 18.56], [1.45, 0.84, 19.85], [0.0, 3.36, 19.85], [1.45, 4.19, 21.14], [0.0, 1.68, 21.14], [0.0, 0.0, 22.48], [1.45, 2.52, 22.48], [1.45, 0.84, 23.81], [0.0, 3.36, 23.81], [1.45, 4.19, 25.1], [0.0, 1.68, 25.1], [1.45, 0.84, 26.39], [0.0, 3.36, 26.39], [0.0, 0.0, 27.72], [1.45, 2.52, 27.71], [1.45, 4.22, 29.04], [8.71, 6.7, 29.06], [1.46, 10.9, 30.35], [8.71, 8.4, 30.31], [1.43, 4.24, 31.59], [0.02, 1.67, 31.64], [1.49, 2.63, 32.79], [0.0, 5.07, 6.91], [1.46, 9.25, 8.08], [0.0, 6.7, 8.15], [1.45, 5.89, 9.39], [0.0, 8.37, 9.32], [1.45, 9.21, 10.63], [0.0, 6.73, 10.67], [0.0, 5.03, 11.96], [1.45, 7.56, 11.96], [1.45, 5.87, 13.3], [0.0, 8.39, 13.3], [1.45, 9.23, 14.6], [0.0, 6.71, 14.6], [1.45, 5.87, 15.89], [0.0, 8.39, 15.89], [0.0, 5.03, 17.22], [1.45, 7.55, 17.22], [1.45, 9.23, 18.56], [0.0, 6.71, 18.56], [1.45, 5.87, 19.85], [0.0, 8.39, 19.85], [1.45, 9.23, 21.14], [0.0, 6.71, 21.14], [0.0, 5.03, 22.48], [1.45, 7.55, 22.48], [1.45, 5.87, 23.81], [0.0, 8.39, 23.81], [1.45, 9.23, 25.1], [0.0, 6.71, 25.1], [1.45, 5.87, 26.39], [0.0, 8.39, 26.39], [8.72, 10.07, 27.71], [1.45, 7.55, 27.71], [1.45, 9.23, 29.05], [0.01, 6.72, 29.05], [1.45, 5.88, 30.35], [0.01, 8.39, 30.35], [1.5, 9.21, 31.63], [8.71, 11.75, 31.61], [3.02, 8.42, 32.96], [2.91, 5.07, 6.91], [4.36, 9.25, 8.08], [2.91, 6.7, 8.15], [4.36, 5.89, 9.39], [2.91, 8.37, 9.32], [4.36, 9.21, 10.63], [2.91, 6.73, 10.67], [2.91, 5.03, 11.96], [4.36, 7.56, 11.96], [4.36, 5.87, 13.3], [2.91, 8.39, 13.3], [4.36, 9.23, 14.6], [2.91, 6.71, 14.6], [4.36, 5.87, 15.89], [2.91, 8.39, 15.89], [2.91, 5.03, 17.22], [4.36, 7.55, 17.22], [4.36, 9.23, 18.56], [2.91, 6.71, 18.56], [4.36, 5.87, 19.85], [2.91, 8.39, 19.85], [4.36, 9.23, 21.14], [2.91, 6.71, 21.14], [2.91, 5.03, 22.48], [4.36, 7.55, 22.48], [4.36, 5.87, 23.81], [2.91, 8.39, 23.81], [4.36, 9.23, 25.1], [2.91, 6.71, 25.1], [4.36, 5.87, 26.39], [2.91, 8.39, 26.39], [2.91, 5.04, 27.71], [4.36, 7.55, 27.71], [4.35, 9.23, 29.02], [2.91, 6.7, 29.06], [4.35, 5.87, 30.37], [2.91, 8.39, 30.31], [4.36, 9.24, 31.58], [2.91, 6.7, 31.7], [5.84, 9.99, 32.87], [2.91, 10.1, 6.91], [4.36, 4.21, 8.08], [2.91, 11.73, 8.15], [4.36, 10.92, 9.39], [2.91, 3.34, 9.32], [4.36, 4.18, 10.63], [2.91, 1.69, 10.67], [2.91, 10.06, 11.96], [4.36, 2.52, 11.96], [4.36, 10.91, 13.3], [2.91, 3.36, 13.3], [4.36, 4.19, 14.6], [2.91, 11.75, 14.6], [4.36, 10.91, 15.89], [2.91, 3.36, 15.89], [2.91, 10.07, 17.22], [4.36, 12.58, 17.22], [4.36, 4.19, 18.56], [2.91, 11.75, 18.56], [4.36, 10.91, 19.85], [2.91, 3.36, 19.85], [4.36, 4.19, 21.14], [2.91, 11.75, 21.14], [2.91, 10.07, 22.48], [4.36, 12.58, 22.48], [4.36, 10.91, 23.81], [2.91, 3.36, 23.81], [4.36, 4.19, 25.1], [2.91, 11.75, 25.1], [4.36, 10.91, 26.39], [2.91, 3.36, 26.39], [2.9, 10.07, 27.71], [4.36, 2.52, 27.71], [4.36, 4.21, 29.05], [2.89, 1.68, 29.04], [4.34, 10.9, 30.31], [2.9, 3.37, 30.32], [4.35, 4.16, 31.63], [2.89, 1.69, 31.59], [4.3, 12.44, 32.88], [5.82, 5.07, 6.91], [7.27, 9.25, 8.08], [5.81, 6.7, 8.15], [7.27, 5.89, 9.39], [5.81, 8.37, 9.32], [7.27, 9.21, 10.63], [5.81, 6.73, 10.67], [5.81, 5.03, 11.96], [7.27, 7.56, 11.96], [7.27, 5.87, 13.3], [5.81, 8.39, 13.3], [7.27, 9.23, 14.6], [5.81, 6.71, 14.6], [7.27, 5.87, 15.89], [5.81, 8.39, 15.89], [5.81, 5.03, 17.22], [7.27, 7.55, 17.22], [7.27, 9.23, 18.56], [5.81, 6.71, 18.56], [7.27, 5.87, 19.85], [5.81, 8.39, 19.85], [7.27, 9.23, 21.14], [5.81, 6.71, 21.14], [5.81, 5.03, 22.48], [7.27, 7.55, 22.48], [7.27, 5.87, 23.81], [5.81, 8.39, 23.81], [7.27, 9.23, 25.1], [5.81, 6.71, 25.1], [7.27, 5.87, 26.39], [5.81, 8.39, 26.39], [5.81, 5.03, 27.72], [7.26, 7.55, 27.71], [7.26, 9.23, 29.02], [5.81, 6.69, 29.06], [7.27, 5.86, 30.36], [5.79, 8.39, 30.3], [7.26, 9.25, 31.56], [5.8, 6.72, 31.62], [7.28, 7.62, 32.73], [5.82, 10.1, 6.91], [7.27, 4.21, 8.08], [5.81, 11.73, 8.15], [7.27, 10.92, 9.39], [5.81, 13.41, 9.32], [7.27, 14.25, 10.63], [5.81, 11.76, 10.67], [5.81, 10.06, 11.96], [7.27, 12.59, 11.96], [7.27, 10.91, 13.3], [5.81, 3.36, 13.3], [7.27, 14.26, 14.6], [5.81, 11.75, 14.6], [7.27, 10.91, 15.89], [5.81, 3.36, 15.89], [5.81, 10.07, 17.22], [7.27, 12.58, 17.22], [7.27, 14.26, 18.56], [5.81, 11.75, 18.56], [7.27, 10.91, 19.85], [5.81, 3.36, 19.85], [7.27, 14.26, 21.14], [5.81, 11.75, 21.14], [5.81, 10.07, 22.48], [7.27, 12.58, 22.48], [7.27, 10.91, 23.81], [5.81, 3.36, 23.81], [7.27, 14.26, 25.1], [5.81, 11.75, 25.1], [7.27, 10.91, 26.39], [5.81, 3.36, 26.39], [5.81, 10.07, 27.7], [7.27, 12.59, 27.72], [7.27, 14.26, 29.07], [5.81, 11.75, 29.04], [7.26, 10.9, 30.31], [5.81, 3.36, 30.34], [7.26, 4.23, 31.65], [5.78, 11.7, 31.6], [7.18, 12.59, 32.74], [6.03, 10.01, 43.49], [6.46, 12.16, 40.76], [4.47, 11.5, 38.33], [6.46, 12.07, 35.79], [7.28, 6.42, 43.49], [7.7, 8.56, 40.76], [5.55, 7.67, 37.91], [7.76, 8.16, 35.78], [3.54, 7.14, 43.49], [3.97, 9.28, 40.76], [1.55, 8.39, 36.98], [4.22, 9.37, 35.79], [4.79, 3.54, 43.49], [5.21, 5.69, 40.76], [3.1, 5.21, 37.47], [4.93, 5.54, 33.56], [1.05, 4.26, 43.49], [1.47, 6.41, 40.76], [8.3, 10.56, 37.71], [1.04, 5.73, 33.56], [2.3, 10.73, 43.49], [2.72, 2.81, 40.76], [0.74, 1.67, 37.85], [2.77, 2.66, 35.85], [8.52, 12.89, 43.49], [0.23, 10.0, 40.76], [6.79, 4.52, 37.44], [0.2, 9.97, 33.52]], "relaxed_positions_A": [[0.0, 0.04, 6.91], [1.46, 4.21, 8.08], [0.0, 1.66, 8.15], [1.45, 0.85, 9.39], [0.0, 3.34, 9.32], [1.45, 4.18, 10.63], [0.0, 1.69, 10.67], [0.0, 10.06, 11.96], [1.45, 2.52, 11.96], [1.45, 0.84, 13.3], [0.0, 3.36, 13.3], [1.45, 4.19, 14.6], [0.0, 1.68, 14.6], [1.45, 0.84, 15.89], [0.0, 3.36, 15.89], [0.0, 0.0, 17.22], [1.45, 2.52, 17.22], [1.45, 4.19, 18.56], [0.0, 1.68, 18.56], [1.45, 0.84, 19.85], [0.0, 3.36, 19.85], [1.45, 4.19, 21.14], [0.0, 1.68, 21.14], [0.0, 0.0, 22.48], [1.45, 2.52, 22.48], [1.45, 0.84, 23.81], [0.0, 3.36, 23.81], [1.45, 4.19, 25.1], [0.0, 1.68, 25.1], [1.45, 0.84, 26.39], [0.0, 3.36, 26.39], [0.0, 0.0, 27.74], [1.45, 2.52, 27.73], [1.45, 4.21, 29.06], [8.72, 6.71, 29.08], [1.46, 10.91, 30.38], [8.7, 8.41, 30.35], [1.44, 4.23, 31.61], [-0.0, 1.7, 31.66], [1.49, 2.64, 32.86], [0.0, 5.07, 6.91], [1.46, 9.25, 8.08], [0.0, 6.7, 8.15], [1.45, 5.89, 9.39], [0.0, 8.37, 9.32], [1.45, 9.21, 10.63], [0.0, 6.73, 10.67], [0.0, 5.03, 11.96], [1.45, 7.56, 11.96], [1.45, 5.87, 13.3], [0.0, 8.39, 13.3], [1.45, 9.23, 14.6], [0.0, 6.71, 14.6], [1.45, 5.87, 15.89], [0.0, 8.39, 15.89], [0.0, 5.03, 17.22], [1.45, 7.55, 17.22], [1.45, 9.23, 18.56], [0.0, 6.71, 18.56], [1.45, 5.87, 19.85], [0.0, 8.39, 19.85], [1.45, 9.23, 21.14], [0.0, 6.71, 21.14], [0.0, 5.03, 22.48], [1.45, 7.55, 22.48], [1.45, 5.87, 23.81], [0.0, 8.39, 23.81], [1.45, 9.23, 25.1], [0.0, 6.71, 25.1], [1.45, 5.87, 26.39], [0.0, 8.39, 26.39], [8.72, 10.07, 27.72], [1.45, 7.55, 27.73], [1.45, 9.24, 29.08], [0.0, 6.72, 29.07], [1.45, 5.88, 30.37], [0.01, 8.39, 30.37], [1.5, 9.22, 31.65], [8.71, 11.74, 31.61], [3.05, 8.61, 33.05], [2.91, 5.07, 6.91], [4.36, 9.25, 8.08], [2.91, 6.7, 8.15], [4.36, 5.89, 9.39], [2.91, 8.37, 9.32], [4.36, 9.21, 10.63], [2.91, 6.73, 10.67], [2.91, 5.03, 11.96], [4.36, 7.56, 11.96], [4.36, 5.87, 13.3], [2.91, 8.39, 13.3], [4.36, 9.23, 14.6], [2.91, 6.71, 14.6], [4.36, 5.87, 15.89], [2.91, 8.39, 15.89], [2.91, 5.03, 17.22], [4.36, 7.55, 17.22], [4.36, 9.23, 18.56], [2.91, 6.71, 18.56], [4.36, 5.87, 19.85], [2.91, 8.39, 19.85], [4.36, 9.23, 21.14], [2.91, 6.71, 21.14], [2.91, 5.03, 22.48], [4.36, 7.55, 22.48], [4.36, 5.87, 23.81], [2.91, 8.39, 23.81], [4.36, 9.23, 25.1], [2.91, 6.71, 25.1], [4.36, 5.87, 26.39], [2.91, 8.39, 26.39], [2.91, 5.04, 27.73], [4.36, 7.55, 27.73], [4.35, 9.23, 29.04], [2.91, 6.71, 29.09], [4.36, 5.88, 30.39], [2.91, 8.39, 30.35], [4.37, 9.24, 31.58], [2.91, 6.71, 31.71], [5.78, 10.02, 32.92], [2.91, 10.1, 6.91], [4.36, 4.21, 8.08], [2.91, 11.73, 8.15], [4.36, 10.92, 9.39], [2.91, 3.34, 9.32], [4.36, 4.18, 10.63], [2.91, 1.69, 10.67], [2.91, 10.06, 11.96], [4.36, 2.52, 11.96], [4.36, 10.91, 13.3], [2.91, 3.36, 13.3], [4.36, 4.19, 14.6], [2.91, 11.75, 14.6], [4.36, 10.91, 15.89], [2.91, 3.36, 15.89], [2.91, 10.07, 17.22], [4.36, 12.58, 17.22], [4.36, 4.19, 18.56], [2.91, 11.75, 18.56], [4.36, 10.91, 19.85], [2.91, 3.36, 19.85], [4.36, 4.19, 21.14], [2.91, 11.75, 21.14], [2.91, 10.07, 22.48], [4.36, 12.58, 22.48], [4.36, 10.91, 23.81], [2.91, 3.36, 23.81], [4.36, 4.19, 25.1], [2.91, 11.75, 25.1], [4.36, 10.91, 26.39], [2.91, 3.36, 26.39], [2.9, 10.07, 27.73], [4.36, 2.52, 27.73], [4.36, 4.21, 29.07], [2.89, 1.68, 29.07], [4.34, 10.91, 30.34], [2.9, 3.38, 30.34], [4.36, 4.18, 31.63], [2.9, 1.71, 31.62], [4.34, 12.54, 32.88], [5.82, 5.07, 6.91], [7.27, 9.25, 8.08], [5.81, 6.7, 8.15], [7.27, 5.89, 9.39], [5.81, 8.37, 9.32], [7.27, 9.21, 10.63], [5.81, 6.73, 10.67], [5.81, 5.03, 11.96], [7.27, 7.56, 11.96], [7.27, 5.87, 13.3], [5.81, 8.39, 13.3], [7.27, 9.23, 14.6], [5.81, 6.71, 14.6], [7.27, 5.87, 15.89], [5.81, 8.39, 15.89], [5.81, 5.03, 17.22], [7.27, 7.55, 17.22], [7.27, 9.23, 18.56], [5.81, 6.71, 18.56], [7.27, 5.87, 19.85], [5.81, 8.39, 19.85], [7.27, 9.23, 21.14], [5.81, 6.71, 21.14], [5.81, 5.03, 22.48], [7.27, 7.55, 22.48], [7.27, 5.87, 23.81], [5.81, 8.39, 23.81], [7.27, 9.23, 25.1], [5.81, 6.71, 25.1], [7.27, 5.87, 26.39], [5.81, 8.39, 26.39], [5.81, 5.03, 27.73], [7.27, 7.55, 27.73], [7.26, 9.23, 29.04], [5.81, 6.7, 29.07], [7.26, 5.87, 30.38], [5.8, 8.39, 30.32], [7.23, 9.24, 31.59], [5.82, 6.72, 31.62], [7.22, 7.66, 32.86], [5.82, 10.1, 6.91], [7.27, 4.21, 8.08], [5.81, 11.73, 8.15], [7.27, 10.92, 9.39], [5.81, 13.41, 9.32], [7.27, 14.25, 10.63], [5.81, 11.76, 10.67], [5.81, 10.06, 11.96], [7.27, 12.59, 11.96], [7.27, 10.91, 13.3], [5.81, 3.36, 13.3], [7.27, 14.26, 14.6], [5.81, 11.75, 14.6], [7.27, 10.91, 15.89], [5.81, 3.36, 15.89], [5.81, 10.07, 17.22], [7.27, 12.58, 17.22], [7.27, 14.26, 18.56], [5.81, 11.75, 18.56], [7.27, 10.91, 19.85], [5.81, 3.36, 19.85], [7.27, 14.26, 21.14], [5.81, 11.75, 21.14], [5.81, 10.07, 22.48], [7.27, 12.58, 22.48], [7.27, 10.91, 23.81], [5.81, 3.36, 23.81], [7.27, 14.26, 25.1], [5.81, 11.75, 25.1], [7.27, 10.91, 26.39], [5.81, 3.36, 26.39], [5.81, 10.07, 27.72], [7.27, 12.59, 27.73], [7.27, 14.27, 29.08], [5.81, 11.75, 29.06], [7.26, 10.9, 30.34], [5.81, 3.36, 30.36], [7.26, 4.19, 31.66], [5.79, 11.72, 31.62], [7.21, 12.52, 32.83], [6.13, 9.76, 43.96], [6.55, 11.91, 41.23], [4.38, 11.2, 38.5], [6.52, 11.88, 35.84], [7.37, 6.17, 43.96], [7.8, 8.32, 41.23], [5.68, 7.66, 38.63], [8.27, 8.11, 35.87], [3.64, 6.89, 43.96], [4.06, 9.04, 41.23], [1.67, 8.31, 37.11], [4.87, 8.63, 35.8], [4.88, 3.29, 43.96], [5.31, 5.44, 41.23], [3.14, 4.89, 37.62], [4.83, 5.59, 33.51], [1.15, 4.01, 43.96], [1.57, 6.16, 41.23], [8.2, 10.64, 38.43], [1.17, 5.8, 33.48], [2.39, 10.48, 43.96], [2.82, 2.56, 41.23], [0.82, 1.85, 38.6], [2.87, 1.65, 35.66], [8.62, 12.64, 43.96], [0.32, 9.75, 41.23], [6.91, 4.55, 37.72], [0.09, 9.97, 33.41]], "largest_force_eV_per_A": 0.284}, "notes_on_the_results": {"warnings": ["Alone, the slab of MgMoN₂ has states deep in its gap, as a face that isn't fully reconstructed does. Its bare levels, the dipole and the work may therefore be far from a real surface's, and so may the line-up where the crystals hardly bond.", "The joined cell has rearranged, moving an atom of Mg in MgMoN₂ by 2.9 Å and an atom of Pr in Pr by 1.8 Å, and another search could end elsewhere.", "Alone, the slab of MgMoN₂ has rearranged, moving an atom of Mg by 2.8 Å, much as in the joined cell. Its bare levels are that slab's, and the work is measured against it.", "In the joined cell, through much of the slab of Pr, some distances between neighbours have changed by about 0.7 Å beyond any strain, so it may no longer have the structure that is named.", "Relaxation hadn't settled in the joined cell (0.28 eV/Å)."]}, "run_times": ["structure search with the learned potential PET-MAD and D3 (268 atoms): 831 s on 16 vCPUs (AMD EPYC).", "r²SCAN+rVV10 potentials and edges of a bulk crystal in our DFT code (8 atoms): 4 s on 16 vCPUs (AMD EPYC).", "HSE06 band edges of a bulk crystal in our DFT code (8 atoms): 5 s on 16 vCPUs (AMD EPYC).", "r²SCAN+rVV10 relaxation of a slab in our DFT code (268 atoms): 4,073 s on 16 vCPUs (Intel Xeon).", "r²SCAN+rVV10 relaxation of a slab in our DFT code, 3 runs (28 to 268 atoms): 153 to 8,557 s each on 16 vCPUs (Intel Xeon).", "r²SCAN+rVV10 single point of a slab in our DFT code (268 atoms): 4,617 s on 60 vCPUs (Intel Xeon).", "r²SCAN+rVV10 relaxation of a slab in our DFT code (240 atoms): 365 s on 16 vCPUs (Intel Xeon).", "r²SCAN+rVV10 single point of a slab in our DFT code (240 atoms): 313 s on 60 vCPUs (Intel Xeon).", "r²SCAN+rVV10 single point of a slab in our DFT code (28 atoms): 66 s on 16 vCPUs (AMD EPYC)."]}